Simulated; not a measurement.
{"series": "Ideal strengths of anatase TiO2", "what_changes": "the load", "about": "These values are gathered from the members' own records, and the series may have further members that aren't given here. A pair of members is compared in the methods that have both. The methods disagree on it if two put it in opposite orders, each by more than any stated margin, and it's otherwise too close to tell if one is within that margin. Signs are counted likewise. A percentage is null where the mean size is within the margin. Agreement between methods doesn't show that they're right.", "quantities": [{"quantity": "the peak stress, in GPa", "methods_and_checks": [{"for": ["tension along [0 0 1]", "tension along [1 0 0]", "tension along [1 1 0]"], "about": "The ideal strength is the first peak of the true stress against the engineering strain, along a path that keeps the cell's periodicity and the symmetry that the load leaves. It is an upper bound for a crystal with no defects, and real ones usually fail far below it. Each functional followed its own path in VASP 6.6.1 (a patched build), but any value of HSE06's is an estimate from a single point. On the cases calculated so far, the main method missed its check against published measurements, most of them taken from abstracts or at second hand: the limit in tension should be at least the strength of the best whiskers, nanowires and sheets, and was 2.4 times that at the median of 31 axes. But it was over 10% below in 5, mostly fcc metals along [1 1 0], whose measurements are themselves doubtful. Over all, the order was right in 84% of the pairs whose measurements differ by over 30%."}, {"for": ["shear on (0 0 1) along [0 1 0]", "shear on (0 1 0) along [1 0 0]", "shear on (0 1 1) along [1 0 0]"], "about": "The ideal strength is the first peak of the true stress against the engineering strain, along a path that keeps the cell's periodicity and the symmetry that the load leaves. It is an upper bound for a crystal with no defects, and real ones usually fail far below it. Each functional followed its own path in VASP 6.6.1 (a patched build), but any value of HSE06's is an estimate from a single point. On the cases calculated so far, the main method missed its check against published measurements, most of them taken from abstracts or at second hand: a crystal's lowest limit in shear differed from the stress at an indenter's first pop-in by 38% (1.9 GPa) at the median of 22 crystals, and was the higher in 12, and the order was right in 83% of the pairs whose measurements differ by over 30%."}], "members": [{"member": "tension along [0 0 1]", "note": "In r²SCAN the path becomes unstable at very roughly 15.0% strain and 15.1 GPa, which is 84% of its highest stress, by a long elastic wave that runs along about (0.7, -0.7, 0) in x, y and z and moves the atoms along (0.7, 0.7, 0). The tests place it only between 15.1 and 16.6 GPa. Beyond that the crystal would leave this path. It may fail there, or turn into a less symmetric form that carries more, which wasn't followed.", "r2SCAN": 17.8, "PBEsol": 17.7, "RPBE": 13.5, "HSE06": 18.0}, {"member": "tension along [1 0 0]", "note": "In r²SCAN the path becomes unstable at about 2.8% strain and 6.48 GPa, which is 26% of its highest stress, by a soft phonon at q = (0, 0, 1). Beyond that the crystal would leave this path. It may fail there, or turn into a less symmetric form that carries more, which wasn't followed.", "r2SCAN": 25.4, "PBEsol": 25.2, "RPBE": 17.9, "HSE06": 24.4}, {"member": "tension along [1 1 0]", "note": "In r²SCAN the path becomes unstable at very roughly 5.4% strain and 9.93 GPa, which is 21% of its highest stress, by a long elastic wave that runs along about (1, 0, 0) in x, y and z and moves the atoms along (0, 1, 0). The tests place it only between 9.23 and 13.8 GPa. Beyond that the crystal would leave this path. It may fail there, or turn into a less symmetric form that carries more, which wasn't followed.", "r2SCAN": 47.5, "PBEsol": 46.8, "RPBE": 37.8, "HSE06": 47.4}, {"member": "shear on (0 0 1) along [0 1 0]", "note": "In r²SCAN the path becomes unstable at about 19.6% strain and 6.04 GPa, which is 91% of its highest stress, by a long elastic wave that runs along about (0, -1, 0) in x, y and z and moves the atoms along (0.3, 0, 1). Beyond that the crystal would leave this path. It may fail there, or turn into a less symmetric form that carries more, which wasn't followed.", "r2SCAN": 6.62, "PBEsol": 6.68, "RPBE": 5.02, "HSE06": 7.53}, {"member": "shear on (0 1 0) along [1 0 0]", "note": "In r²SCAN the path becomes unstable at very roughly 15.1% strain and 9.89 GPa, which is 48% of its highest stress, by a long elastic wave that runs along about (0, -1, 0) in x, y and z and moves the atoms along (0.2, 0, 1), or else by a phonon at Γ, which is imaginary in the same test. The tests place it only between 9.17 and 11.5 GPa. Beyond that the crystal would leave this path. It may fail there, or turn into a less symmetric form that carries more, which wasn't followed.", "r2SCAN": 20.8, "PBEsol": 19.9, "RPBE": 16.9, "HSE06": 21.2}, {"member": "shear on (0 1 1) along [1 0 0]", "r2SCAN": 8.9, "PBEsol": 7.3, "RPBE": 9.33, "HSE06": 9.57}], "agreement": {"margin": 0.2, "all methods": {"on_each_member's_sign": {"agree": 6, "disagree": 0}, "on_each_pair's_order": {"agree": 15, "disagree": 0}}, "PBEsol against r2SCAN": {"on_each_member's_sign": {"agree": 6, "disagree": 0}, "on_each_pair's_order": {"agree": 15, "disagree": 0}, "mean_difference": -0.573, "mean_absolute_difference_as_percent_of_the_mean_size": 2.8, "mean_absolute_difference_in_changes_between_members_as_percent_of_their_mean_size": 4.4}, "RPBE against r2SCAN": {"on_each_member's_sign": {"agree": 6, "disagree": 0}, "on_each_pair's_order": {"agree": 15, "disagree": 0}, "mean_difference": -4.43, "mean_absolute_difference_as_percent_of_the_mean_size": 21.6, "mean_absolute_difference_in_changes_between_members_as_percent_of_their_mean_size": 26.8}, "HSE06 against r2SCAN": {"on_each_member's_sign": {"agree": 6, "disagree": 0}, "on_each_pair's_order": {"agree": 15, "disagree": 0}, "mean_difference": 0.18, "mean_absolute_difference_as_percent_of_the_mean_size": 2.6, "mean_absolute_difference_in_changes_between_members_as_percent_of_their_mean_size": 4.7}}}, {"quantity": "the strain at the peak, in per cent", "methods_and_checks": [{"for": ["tension along [0 0 1]", "tension along [1 0 0]", "tension along [1 1 0]"], "about": "The ideal strength is the first peak of the true stress against the engineering strain, along a path that keeps the cell's periodicity and the symmetry that the load leaves. It is an upper bound for a crystal with no defects, and real ones usually fail far below it. Each functional followed its own path in VASP 6.6.1 (a patched build), but any value of HSE06's is an estimate from a single point. On the cases calculated so far, the main method missed its check against published measurements, most of them taken from abstracts or at second hand: the limit in tension should be at least the strength of the best whiskers, nanowires and sheets, and was 2.4 times that at the median of 31 axes. But it was over 10% below in 5, mostly fcc metals along [1 1 0], whose measurements are themselves doubtful. Over all, the order was right in 84% of the pairs whose measurements differ by over 30%."}, {"for": ["shear on (0 0 1) along [0 1 0]", "shear on (0 1 0) along [1 0 0]", "shear on (0 1 1) along [1 0 0]"], "about": "The ideal strength is the first peak of the true stress against the engineering strain, along a path that keeps the cell's periodicity and the symmetry that the load leaves. It is an upper bound for a crystal with no defects, and real ones usually fail far below it. Each functional followed its own path in VASP 6.6.1 (a patched build), but any value of HSE06's is an estimate from a single point. On the cases calculated so far, the main method missed its check against published measurements, most of them taken from abstracts or at second hand: a crystal's lowest limit in shear differed from the stress at an indenter's first pop-in by 38% (1.9 GPa) at the median of 22 crystals, and was the higher in 12, and the order was right in 83% of the pairs whose measurements differ by over 30%."}], "members": [{"member": "tension along [0 0 1]", "note": "In r²SCAN the path becomes unstable at very roughly 15.0% strain and 15.1 GPa, which is 84% of its highest stress, by a long elastic wave that runs along about (0.7, -0.7, 0) in x, y and z and moves the atoms along (0.7, 0.7, 0). The tests place it only between 15.1 and 16.6 GPa. Beyond that the crystal would leave this path. It may fail there, or turn into a less symmetric form that carries more, which wasn't followed.", "r2SCAN": 22.5, "PBEsol": 22.5, "RPBE": 20.0}, {"member": "tension along [1 0 0]", "note": "In r²SCAN the path becomes unstable at about 2.8% strain and 6.48 GPa, which is 26% of its highest stress, by a soft phonon at q = (0, 0, 1). Beyond that the crystal would leave this path. It may fail there, or turn into a less symmetric form that carries more, which wasn't followed.", "r2SCAN": 22.5, "PBEsol": 22.5, "RPBE": 20.0}, {"member": "tension along [1 1 0]", "note": "In r²SCAN the path becomes unstable at very roughly 5.4% strain and 9.93 GPa, which is 21% of its highest stress, by a long elastic wave that runs along about (1, 0, 0) in x, y and z and moves the atoms along (0, 1, 0). The tests place it only between 9.23 and 13.8 GPa. Beyond that the crystal would leave this path. It may fail there, or turn into a less symmetric form that carries more, which wasn't followed.", "r2SCAN": 42.5, "PBEsol": 42.5, "RPBE": 40.0}, {"member": "shear on (0 0 1) along [0 1 0]", "note": "In r²SCAN the path becomes unstable at about 19.6% strain and 6.04 GPa, which is 91% of its highest stress, by a long elastic wave that runs along about (0, -1, 0) in x, y and z and moves the atoms along (0.3, 0, 1). Beyond that the crystal would leave this path. It may fail there, or turn into a less symmetric form that carries more, which wasn't followed.", "r2SCAN": 24.5, "PBEsol": 25.5, "RPBE": 19.2}, {"member": "shear on (0 1 0) along [1 0 0]", "note": "In r²SCAN the path becomes unstable at very roughly 15.1% strain and 9.89 GPa, which is 48% of its highest stress, by a long elastic wave that runs along about (0, -1, 0) in x, y and z and moves the atoms along (0.2, 0, 1), or else by a phonon at Γ, which is imaginary in the same test. The tests place it only between 9.17 and 11.5 GPa. Beyond that the crystal would leave this path. It may fail there, or turn into a less symmetric form that carries more, which wasn't followed.", "r2SCAN": 38.5, "PBEsol": 42.0, "RPBE": 35.0}, {"member": "shear on (0 1 1) along [1 0 0]", "r2SCAN": 14.9, "PBEsol": 13.1, "RPBE": 17.1}], "agreement": {"margin": 2.0, "all methods": {"on_each_member's_sign": {"agree": 6, "disagree": 0}, "on_each_pair's_order": {"agree": 11, "disagree": 0, "too_close_to_tell": 4}}, "PBEsol against r2SCAN": {"on_each_member's_sign": {"agree": 6, "disagree": 0}, "on_each_pair's_order": {"agree": 11, "disagree": 0, "too_close_to_tell": 4}, "mean_difference": 0.45, "mean_absolute_difference_as_percent_of_the_mean_size": 3.8, "mean_absolute_difference_in_changes_between_members_as_percent_of_their_mean_size": 15.7}, "RPBE against r2SCAN": {"on_each_member's_sign": {"agree": 6, "disagree": 0}, "on_each_pair's_order": {"agree": 12, "disagree": 0, "too_close_to_tell": 3}, "mean_difference": -2.35, "mean_absolute_difference_as_percent_of_the_mean_size": 11.2, "mean_absolute_difference_in_changes_between_members_as_percent_of_their_mean_size": 21.5}}}]}